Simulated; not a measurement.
{"title": "Diffusion of He through Ni₃Si, as an interstitial", "series": ["He in silicides, between the sites", "Light impurities in Ni₃Si, between the sites"], "method": "Plane-wave PAW DFT in VASP 6.6.1, in a neutral periodic cell of the ideal crystal, of fixed size, with no spin–orbit coupling. The supercells have no spin, though PBEsol tested the guest's main structures for a moment. The learned potentials PET-MAD-S 1.6 and PET-OMAD-S 1.0 proposed structures and shaped the optimiser's steps, and give none of the values. r²SCAN relaxed them with quicker settings: a coarse 2×2×2 k-mesh, a smearing of 0.2 eV, a cutoff of 400 eV, and softer PAW datasets, some with fewer semicore shells. Those also gave the guest's force constants, by central differences with the host held still. Its final energies are single points at 500 eV, with the recommended or harder datasets, on a 6×6×6 mesh in the coarse mesh's density (Harris's energy), extrapolated from a smearing of 0.1 eV to none. For those each structure was given any symmetry that it had within 0.1 Å, and stretched to those datasets' lattice, which was relaxed at 800 eV. r²SCAN+rVV10, PBEsol and RPBE gave single points at those structures on the coarse mesh, stretched to each one's own lattice (for r²SCAN+rVV10 only to first order, by the pressure), and take r²SCAN's correction for the mesh and its force constants. Each relaxed its own gases and elements.", "search": "Between them the potentials found 13 forms and tried 76 paths. r²SCAN's runs on those that could matter numbered 13 for single points, 2 for relaxations and 5 for searches for saddles. Each new saddle that converged was followed down to its ends. Twenty random cases were searched again, harder and from another seed but with the same potentials. They gave no path that was over 0.02 eV (1%) lower. The guest may push out a host atom that stays near, but the crystal has no other defect. In a real film, grain boundaries are often much faster than the lattice.", "definitions": "A migration barrier is the highest saddle of the lowest path found on which the guest can travel without end in those directions, over its lowest form. Directions are on the conventional cell's three axes. The diffusivity is a lone interstitial's, from harmonic transition-state theory for each hop found, summed over the crystal's network of them. It counts only the guest's own vibrations, and leaves out the host's, tunnelling, recrossing, expansion, melting and changes of phase. The theory fails where a barrier is under a few kT, and an error of 0.1 eV is 0.75 decades at 400 °C. The activation energy and D₀ are those of the tangent to ln D against 1/kT. The permeability is the interstitials' steady flux times a film's thickness, with 1 bar of each named gas on one side and no guest on the other. It assumes a dilute solution, surfaces in equilibrium with the gases, and that no compound of the guest forms, so under a reactive gas it's only a coefficient, to be scaled down to the guest's real activity. A relaxation volume is the defect's swelling of the crystal at a fixed shape: the rise in the cell's pressure times its volume, over the bulk modulus for an even scaling of the perfect crystal. A free crystal's can differ much where the crystal is anisotropic or its atoms shift under pressure, and a small one even in sign. The strain energy is roughly what the even swelling would release, and hasn't been taken off.", "known_errors": "We found no sound measurement for this sort of guest and host, so these values are unchecked. In tests, a still finer mesh moved barriers by up to 0.04 eV (3%) in eight cases, harder datasets at 600 eV by up to 0.01 eV (1%) in six, and a self-consistent density by as much in five. The fine mesh's own correction can be 0.2 eV (about 10%), so the path that the coarse one chose may not be quite the lowest. The cell's size wasn't tested. Relaxation volumes come from the coarse mesh, and were up to 12% off for five interstitials, and probably about 20% for copper's vacancy, though one doubtful test gave 50%. A hop that seemed to lie well under the highest had only one single point, which can miss its top.", "host": {"name": "Ni₃Si", "structure": "Cu₃Au type", "space_group": "Pm-3m (221)", "r²SCAN lattice constants, Å": [3.466, 3.466, 3.466], "r²SCAN bulk modulus, under a uniform stretch with no relaxation, GPa": 239, "supercell": "108 sites, about 10 Å or more from their images", "formation energy, eV per atom": {"r²SCAN": -0.44, "r²SCAN+rVV10": -0.46, "PBEsol": -0.53, "RPBE": -0.43}, "r²SCAN mean Bader charges, e": {"Ni": -0.16, "Si": 0.47}}, "traps": "In r²SCAN, the Ni vacancy binds this guest by 2.97 eV. In r²SCAN, the Si vacancy binds this guest by 3.52 eV. With vacancies in equilibrium, r²SCAN has at most about 10^-10 of the guests as interstitials at 400 °C. So a measured diffusivity would be that much lower, unless the guest moves faster with vacancies, which wasn't calculated. Such traps lower the effective diffusivity, but not the steady permeation by interstitials.", "values": {"migration barrier in all three dimensions, eV": {"static": {"r²SCAN": 0.46, "r²SCAN+rVV10": 0.48, "PBEsol": 0.43, "RPBE": 0.27}, "with zero-point energies": {"r²SCAN": 0.44, "r²SCAN+rVV10": 0.45, "PBEsol": 0.41, "RPBE": 0.25}}, "agreement": "r²SCAN, r²SCAN+rVV10, PBEsol and RPBE put the lowest static barrier from 0.27 to 0.48 eV, a spread of 46% of r²SCAN's value. Only r²SCAN is at its own minimum and saddle, which may explain part of that.", "diffusivity": {"log₁₀ D, with D in m²/s": {"100 °C": {"r²SCAN": -12.2, "r²SCAN+rVV10": -12.4, "PBEsol": -11.7, "RPBE": -9.6}, "400 °C": {"r²SCAN": -9.4, "r²SCAN+rVV10": -9.5, "PBEsol": -9.0, "RPBE": -8.0}, "800 °C": {"r²SCAN": -8.1, "r²SCAN+rVV10": -8.1, "PBEsol": -7.9, "RPBE": -7.3}}, "activation energy at 400 °C, eV": {"r²SCAN": 0.47, "r²SCAN+rVV10": 0.49, "PBEsol": 0.43, "RPBE": 0.26}, "log₁₀ D₀ at 400 °C, with D₀ in m²/s": {"r²SCAN": -5.9, "r²SCAN+rVV10": -5.9, "PBEsol": -5.8, "RPBE": -6.1}}, "log₁₀ of the permeability, in atoms m⁻¹ s⁻¹": {"under He": {"100 °C": {"r²SCAN": -59.2, "r²SCAN+rVV10": -60.0, "PBEsol": -56.7, "RPBE": -55.4}, "400 °C": {"r²SCAN": -25.2, "r²SCAN+rVV10": -25.7, "PBEsol": -23.8, "RPBE": -23.2}, "800 °C": {"r²SCAN": -9.5, "r²SCAN+rVV10": -9.7, "PBEsol": -8.5, "RPBE": -8.2}}}}, "the lowest form, in r²SCAN": {"form": "The guest lies 1.44 Å from the nearest site, which is one of Ni.", "guest's nearest atoms' distances, Å": {"Ni": [1.68, 1.68, 1.68], "Si": [2.14]}, "guest's Bader charge, e": -0.11, "guest's Bader volume, Å³": 3.3, "quanta of the guest's vibrations, meV": [63, 74, 74], "relaxation volume, Å³": 9.3, "strain energy of the fixed cell, eV": 0.06, "atoms around the guest (x y z from it, Å)": "Ni 0.90 -1.10 -0.90; Ni -1.10 0.90 -0.90; Ni 0.90 0.90 1.10; Si -1.23 -1.23 1.23; Ni 0.75 0.75 -2.49; Ni 2.49 0.75 -0.75; Ni 0.75 2.49 -0.75; Si -1.02 -1.02 -2.47; Si 2.47 -1.02 1.02; Si -1.02 2.47 1.02; Ni -2.71 -1.01 -0.70; Ni -1.01 -2.71 -0.70; Ni -2.71 0.70 1.01; Ni 0.70 -2.71 1.01; Ni 0.70 -1.01 2.71; Ni -1.01 0.70 2.71"}, "the highest saddle for travel in all three dimensions, in r²SCAN": {"on a hop in which": "the guest moves 2.03 Å", "form": "The guest lies 1.12 Å from the nearest site, which is one of Ni.", "guest's nearest atoms' distances, Å": {"Ni": [1.58], "Si": [1.83]}, "guest's Bader charge, e": -0.15, "guest's Bader volume, Å³": 3.6, "quanta of the guest's vibrations across the path, meV": [50, 109], "relaxation volume, Å³": 10.4, "strain energy of the fixed cell, eV": 0.07, "atoms around the guest (x y z from it, Å)": "Ni 1.11 1.11 0.00; Si -1.30 -1.30 0.00; Ni 0.83 -0.94 -1.83; Ni -0.94 0.83 -1.83; Ni 0.83 -0.94 1.83; Ni -0.94 0.83 1.83; Si 2.52 -0.93 0.00; Si -0.93 2.52 0.00; Ni -2.60 0.75 0.00; Ni 0.75 -2.60 0.00; Ni 2.55 0.80 -1.82; Ni 0.80 2.55 -1.82; Ni 2.55 0.80 1.82; Ni 0.80 2.55 1.82; Ni -2.70 -0.96 -1.76; Ni -0.96 -2.70 -1.76; Ni -2.70 -0.96 1.76; Ni -0.96 -2.70 1.76"}, "path": {"about": "These hops can be repeated without end, with any steps between forms that differ by under 0.35 Å, which are taken to have no barrier and aren't listed. Energies here are r²SCAN's with the quicker settings, which can be 0.1 eV or more off, over form A, which is the lowest. A form with no energy wasn't fully relaxed in DFT, and its shape may be a learned potential's.", "forms": {"A": {"energy, eV": 0.0, "form": "The guest lies 1.44 Å from the nearest site, which is one of Ni.", "guest's nearest atoms' distances, Å": {"Ni": [1.68, 1.68, 1.68], "Si": [2.14]}}}, "hops": [{"from": "A", "to": "A", "in which": "the guest moves 1.44 Å", "top, eV": 0.27}, {"from": "A", "to": "A", "in which": "the guest moves 2.03 Å", "top, eV": 0.43}]}, "run_times": ["a perfect crystal, relaxed in r²SCAN in VASP, 4 runs (1 to 4 atoms): 64 to 166 s each on 32 vCPUs (AMD EPYC, Intel Xeon).", "a perfect crystal, relaxed in PBEsol in VASP, 3 runs (1 to 4 atoms): 35 to 103 s each on 32 vCPUs (AMD EPYC, Intel Xeon).", "a perfect crystal, relaxed in RPBE in VASP, 3 runs (1 to 4 atoms): 33 to 78 s each on 32 vCPUs (AMD EPYC, Intel Xeon).", "a perfect crystal, relaxed in r²SCAN+rVV10 in VASP, 3 runs (1 to 4 atoms): 77 to 178 s each on 32 vCPUs (AMD EPYC, Intel Xeon).", "a reference gas, relaxed in r²SCAN in VASP, with its vibrations (1 atoms): 48 s on 16 vCPUs (AMD EPYC).", "a reference gas, relaxed in PBEsol in VASP, with its vibrations (1 atoms): 33 s on 16 vCPUs (AMD EPYC).", "a reference gas, relaxed in RPBE in VASP, with its vibrations (1 atoms): 43 s on 16 vCPUs (AMD EPYC).", "a reference gas, relaxed in r²SCAN+rVV10 in VASP, with its vibrations (1 atoms): 65 s on 16 vCPUs (AMD EPYC).", "single points in r²SCAN and r²SCAN+rVV10 in VASP, with Bader charges by critic2, and r²SCAN's levels on the fine mesh, 6 runs (108 to 109 atoms): 1,891 to 4,496 s each on 32 vCPUs (AMD EPYC, Intel Xeon).", "a PBEsol single point in VASP, on the coarse mesh, 6 runs (108 to 109 atoms): 585 to 874 s each on 16 vCPUs (AMD EPYC).", "a RPBE single point in VASP, on the coarse mesh, 6 runs (108 to 109 atoms): 456 to 934 s each on 16 vCPUs (AMD EPYC, Intel Xeon).", "a search for forms and paths with the learned potential PET-MAD-S 1.6, which only proposes structures (109 atoms): 1,029 s on 8 vCPUs (AMD EPYC).", "a search for forms and paths with the learned potential PET-OMAD-S 1.0, which only proposes structures (109 atoms): 842 s on 8 vCPUs (AMD EPYC).", "the choice of the next runs, with any further paths from the learned potential PET-MAD-S 1.6, 5 runs: 2 to 6 s each on 4 vCPUs (AMD EPYC, Intel Xeon).", "a r²SCAN single point in VASP, to screen a proposed structure, 13 runs (109 atoms): 550 to 1,203 s each on 16 vCPUs (AMD EPYC, Intel Xeon).", "a r²SCAN relaxation in VASP, with the guest's force constants, 2 runs (109 atoms): 1,332 to 4,091 s each on 32 vCPUs (AMD EPYC, Intel Xeon).", "a r²SCAN search for a saddle in VASP, with the guest's force constants and a descent to its ends, 5 runs (109 atoms): 1,161 to 5,278 s each on 32 vCPUs (AMD EPYC, Intel Xeon).", "PBEsol single points in VASP, with and without spin, 2 runs (109 atoms): 1,458 to 1,872 s each on 16 vCPUs (AMD EPYC)."]}